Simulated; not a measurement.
{"formula": "KRaVS4", "space_group": "P2_1/m", "property": "band gap", "method": {"name": "HSE06, without phonons or spin–orbit coupling, but for the values that name the coupling", "program": "dft", "known_error": "We have no test on such crystals, and in our tests on other compounds of early transition metals HSE06 was usually wider than the measured gap, mostly an edge of absorption, by 0.4 to 1.0 eV."}, "notes": ["HSE06's band edges were sought on its k-mesh, at points where the ground state's bands lie at or near their edges, and where its own levels pointed to a narrower gap. So a place that symmetry doesn't fix is usually taken from those bands, and is only rough.", "The change that spin–orbit coupling makes to the gap is from HSE06 made self-consistent with it.", "Coordinates of k are in the reciprocal axes of the conventional cell.", "The remaining notes are on the crystal's structure and ground state.", "Nearly all the compounds of Ra from which the hull is built are copies of like elements' compounds, so a missing competing phase is likelier than usual."], "structure": {"cell": {"a": 6.851, "b": 6.738, "c": 9.036, "beta": 107.92}, "sites": [["K", "2e", 0.1879, 0.25, 0.4202], ["Ra", "2e", 0.2791, 0.25, 0.9634], ["V", "2e", 0.6838, 0.25, 0.7756], ["S", "2e", 0.8339, 0.25, 0.0272], ["S", "2e", 0.8998, 0.25, 0.6482], ["S", "4f", 0.5121, 0.0023, 0.2801]], "relaxed_in": "r²SCAN+rVV10", "starting_structure": "a guess, made by putting other elements into another crystal's structure, with its cell estimated from like compounds, by learned potentials and a fit to DFT's volumes"}, "values": {"band_gap_eV": 2.53, "gap_type": "indirect", "valence_top_at": "near k = (0.39, 0, 0.15)", "conduction_bottom_at": "Γ", "least_direct_gap_eV": 2.59, "least_direct_gap_at": "near k = (0.24, 0, −0.05)", "band_gap_with_spin_orbit_eV": 2.53, "least_direct_gap_with_spin_orbit_eV": 2.59}, "ground_state": {"method": "r²SCAN+rVV10", "program": "dft", "energy_above_hull_meV_per_atom": 2, "band_gap_eV": 1.79, "band_gap_with_spin_orbit_eV": 1.79, "magnetic_order": "none"}, "run_times": {"this_property": ["HSE06 single point with band energies (14 atoms, 24 k-points, bands at 7 k-points): 21 s on 32 vCPUs (Intel Xeon).", "HSE06 single point with band energies (14 atoms, 12 k-points, bands at 2 k-points): 20 s on 16 vCPUs (Intel Xeon).", "HSE06+SOC single point with band energies (14 atoms, 12 k-points, bands at 2 k-points): 8.3 min on 32 vCPUs (Intel Xeon).", "Together these used 4.7 vCPU-hours."]}}